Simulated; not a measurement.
{"formula": "Sr5Ta5O17", "space_group": "Pnnm", "property": "lattice thermal conductivity", "of": {"temperature_K": 300}, "method": {"name": "harmonic phonons by finite displacements in r²SCAN", "program": "Our DFT code for the forces and phonopy 4.13 for the interpolation, with our own scripts for the force constants and sums", "known_error": "In our tests of r²SCAN, 11 of 136 crystals with a measured structure had an imaginary mode, and in 7 crystals whose lowest mode was at 20i to 73i cm⁻¹, VASP's lay within 9 cm⁻¹ of it."}, "notes": ["The electrons are smeared by 0.15 eV, which weakens any anomaly that comes from the Fermi surface.", "In a metal an imaginary mode can depend on the functional: in our test on a compound without moments, one of about 70i cm⁻¹ in r²SCAN was a real 75 in PBEsol.", "The k-points can move a metal's low modes far: in our tests a denser mesh raised one by half in one metal, and made a large imaginary one real in another.", "Wavevectors q are in the reciprocal axes of the conventional cell.", "The values leave out spin–orbit coupling."], "caution": "Some of these results are doubtful; see the notes after them.", "values": {"conductivity_W_per_m_K": null}, "structure": {"cell": {"a": 5.676, "b": 32.953, "c": 3.99}, "sites": [["Sr", "2a", 0, 0, 0], ["Sr", "4g", 0.0194, 0.2194, 0], ["Sr", "4g", 0.4913, 0.0901, 0], ["Ta", "2c", 0, 0.5, 0], ["Ta", "4g", 0.0073, 0.3245, 0], ["Ta", "4g", 0.5013, 0.5887, 0], ["O", "2d", 0, 0.5, 0.5], ["O", "4g", -0.003, 0.0835, 0], ["O", "4g", 0.2221, 0.716, 0], ["O", "4g", 0.2208, 0.3779, 0], ["O", "4g", 0.2363, 0.5451, 0], ["O", "4g", 0.2545, 0.6277, 0], ["O", "4g", 0.2576, 0.2883, 0], ["O", "4g", 0.2725, 0.4612, 0], ["O", "4g", 0.5001, 0.8321, 0]], "relaxed_in": "r²SCAN", "starting_structure": "a guess, made by putting other elements into another crystal's structure, and relaxing or resizing it with learned potentials"}, "ground_state": {"method": "r²SCAN", "program": "our DFT code", "energy_above_hull_meV_per_atom": 8, "magnetic_order": "none"}, "notes_on_the_results": {"notes": ["No conductivity was calculated, since the Boltzmann equation needs every phonon to be real.", "There are imaginary modes at 2 of the 8 wavevectors that were calculated. The lowest calculated mode is 25i cm⁻¹ at q = (0, 0, 1/2). It has 79% of its kinetic energy on O and 21% on Sr. O moves furthest. So the crystal, as calculated, would distort at 0 K, unless zero-point motion prevents it. Heat can make such a structure stable, which harmonic phonons can't show.", "The remaining notes are on the crystal's structure and ground state.", "The ground state's Fermi level lies about 0.4 eV above a gap of about 3.3 eV, with 2 electrons between them for every 54 atoms. A functional without exact exchange, or a high symmetry, can spread out a carrier that the real crystal traps."]}, "run_times": {"this_property": ["Our DFT code, r²SCAN single point, 297 runs: from 66 s (54 atoms, 128 k-points) to 11 min (108 atoms, 120 k-points) on 16 vCPUs, summing to 22 h.", "phonopy, phonon spectrum and thermal properties from given force constants (54 atoms): 4 s on 4 vCPUs (AMD EPYC).", "phonopy, phonon density of states from given force constants (54 atoms): 2 s on 4 vCPUs (AMD EPYC).", "Together these used 349 vCPU-hours."]}}